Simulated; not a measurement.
{"formula": "Y5BiSb4", "space_group": "R-3m", "property": "orbital make-up of the electronic states", "method": {"name": "r²SCAN+rVV10, with Löwdin's projections of the states", "program": "our DFT code", "known_error": "In our tests on 61 crystals, our DFT code and VASP agreed within 0.05 eV on a centre and 1 point on a share nine times in ten, but another choice of orbitals often changes a share by 10 to 60% of itself, and typically moves a centre by 0.1 eV, or by 0.3 for an early metal's d and 0.7 for a metal's p."}, "notes": ["Our DFT code projects the states on free atoms' orbitals, made orthogonal by Löwdin's method, and our own script averages over energy, so counts and shares are approximate.", "A shell's centre is the mean energy of the middle 80% of its filled states, over all its element's atoms, and its marks are the means around their 10% and 90% points. Its count includes its share of the bonds, so a formally empty shell has one too.", "Energies are from the Fermi level, and states are counted down to −17 eV. A shell may have gaps between its marks, so its centre is a mean and needn't be a level. Weight in a distant band can pull a mark far out, and the centre too.", "Densities of states are of both spins, and are converged to about 5%, except beside narrow peaks and in dips. Those at the Fermi level are averaged over about 0.1 eV, so beside a steep edge they take in its tail.", "The rest of the states lies in shells that aren't named, such as most elements' outer s, or in no orbital, as between the atoms. Most metals' empty p shells aren't projected on, so their neighbours' counts and shares take in part of that weight.", "The d shell of Y is wide enough to take in part of the neighbours' states, so its weight in the filled states and at the Fermi level can be too high.", "These states are calculated without spin–orbit coupling, which would split Bi 6p and Sb 5p."], "values": {"filled_shells": {"Y 4d": {"electrons_per_atom": 2.0, "centre_eV": null, "lower_mark_eV": null, "upper_mark_eV": -1.1}, "Bi 6s": {"electrons_per_atom": 1.6, "centre_eV": -10.73, "lower_mark_eV": -11.1, "upper_mark_eV": -10.1}, "Bi 6p": {"electrons_per_atom": 3.9, "centre_eV": -2.13, "lower_mark_eV": -3.6, "upper_mark_eV": -1.0}, "Sb 5s": {"electrons_per_atom": 1.5, "centre_eV": -9.17, "lower_mark_eV": -9.7, "upper_mark_eV": -8.4}, "Sb 5p": {"electrons_per_atom": 3.9, "centre_eV": -2.31, "lower_mark_eV": -3.7, "upper_mark_eV": -1.2}}, "states_at_the_fermi_level_per_eV_per_atom": 0.12, "mean_states_per_eV_per_atom_in_ranges_from_the_fermi_level": {"−1.5 to 0 eV": 0.38, "−0.3 to 0 eV": 0.11, "0 to 0.3 eV": 0.13, "0 to 1.5 eV": 0.28}, "shares_at_the_fermi_level_percent": {"Y 4d": 60, "Sb 5p": 27, "Bi 6p": 10, "the rest": 3}, "states_at_the_fermi_level_per_eV_per_atom_of_its_element": {"Y 4d": 0.15, "Bi 6s": 0.0, "Bi 6p": 0.13, "Sb 5s": 0.0, "Sb 5p": 0.083}}, "structure": {"cell": {"a": 4.387, "c": 53.75}, "sites": [["Y", "3a", 0, 0, 0], ["Y", "6c", 0, 0, 0.2011], ["Y", "6c", 0, 0, 0.3994], ["Bi", "3b", 0, 0, 0.5], ["Sb", "6c", 0, 0, 0.0994], ["Sb", "6c", 0, 0, 0.3002]], "relaxed_in": "r²SCAN+rVV10", "starting_structure": "a guess, made by putting other elements into another crystal's structure, and relaxing or resizing it with learned potentials"}, "ground_state": {"method": "r²SCAN+rVV10", "program": "our DFT code", "energy_above_hull_meV_per_atom": 0, "magnetic_order": "none"}, "notes_on_the_results": {"notes": ["Part of Y 4d lies far down, among the s bands, which pull its lower mark down to −7.6 eV, and can pull its centre too, which comes out at −2.52 eV, so neither is given as a value.", "Within 1.5 eV of the Fermi level the density of states, per eV and atom and averaged over about 0.1 eV, is highest (1.01) at the lower end of that range. Within 1.5 eV of the Fermi level it is lowest (0.10) at −0.25 eV."]}, "run_times": {"this_property": ["Our DFT code, r²SCAN+rVV10 single point with density of states (10 atoms, 9×9×9 k-mesh, 17×17×17 k-mesh for the density of states): 73 s on 16 vCPUs (AMD EPYC)."]}}